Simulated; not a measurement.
{"formula": "Fr2Pd3NpS6", "space_group": "Fmmm", "property": "orbital make-up of the electronic states", "method": {"name": "r²SCAN+rVV10, with Löwdin's projections of the states", "program": "our DFT code", "known_error": "In our tests on 61 crystals, our DFT code and VASP agreed within 0.05 eV on a centre and 1 point on a share nine times in ten, but another choice of orbitals often changes a share by 10 to 60% of itself, and typically moves a centre by 0.1 eV, or by 0.3 for an early metal's d and 0.7 for a metal's p."}, "notes": ["Our DFT code projects the states on free atoms' orbitals, made orthogonal by Löwdin's method, and our own script averages over energy, so counts and shares are approximate.", "A shell's centre is the mean energy of the middle 80% of its filled states, over all its element's atoms, and its marks are the means around their 10% and 90% points. Its count includes its share of the bonds, so a formally empty shell has one too.", "Energies are from the valence-band top, and states are counted down to −12 eV, or −17 for Np 6d and S 3p. A shell may have gaps between its marks, so its centre is a mean and needn't be a level. Weight in a distant band can pull a mark far out, and the centre too.", "In reality the 5f states of Np are much changed by spin–orbit coupling and by correlation, which are left out, so their figures are only a rough guide.", "The shares of the highest filled and the lowest empty state are means over any states that are degenerate with them. Those within 0.3 eV can differ, since a flatter band nearby can outweigh that state.", "The rest of the states lies in shells that aren't named, such as most elements' outer s, or in no orbital, as between the atoms. Most metals' empty p shells aren't projected on, so their neighbours' counts and shares take in part of that weight.", "The d shell of Np is wide enough to take in part of the neighbours' states, so its weight in the filled states can be too high.", "The remaining notes are on the crystal's structure and ground state.", "Nearly all the compounds of Fr from which the hull is built are copies of like elements' compounds, so a missing competing phase is likelier than usual.", "A partly filled 5f shell has several states in r²SCAN, and a calculation can end in one that is up to 0.1 eV per atom above the lowest, with another gap and another ranking of the magnetic orders.", "The ground state's moments on neptunium are the spins alone, without the orbital moments that spin–orbit coupling brings. The real moments on neptunium, and their order, may be quite different, or they may vanish.", "r²SCAN puts the filled 5f levels of neptunium too high and the empty ones too low, so the real gap may be much wider than r²SCAN's.", "With spin–orbit coupling a gap in r²SCAN+rVV10 is usually too narrow, so it needn't be nearer the real one than the gap without.", "r²SCAN+rVV10 can choose the wrong magnetic order, or give one to a crystal that really has none."], "caution": "The crystal's structure or ground state is in some doubt; see the notes after the results.", "structure": {"cell": {"a": 9.779, "b": 15.505, "c": 16.872}, "sites": [["Fr", "8f", 0.25, 0.25, 0.25], ["Fr", "8h", 0, 0.2049, 0], ["Pd", "8g", 0.3226, 0, 0], ["Pd", "16n", 0.1613, 0, 0.1591], ["Np", "8i", 0, 0, 0.3366], ["S", "16m", 0, 0.1009, 0.2035], ["S", "32p", 0.1935, 0.1047, 0.3995]], "relaxed_in": "r²SCAN+rVV10", "starting_structure": "a guess, made by putting other elements into another crystal's structure, with its cell estimated from like compounds, by learned potentials and a fit to DFT's volumes"}, "values": {"filled_shells": {"Pd 4d": {"electrons_per_atom": 8.8, "centre_eV": -2.48, "lower_mark_eV": -4.5, "upper_mark_eV": -0.6}, "Np 6d": {"electrons_per_atom": 2.5, "centre_eV": null, "lower_mark_eV": null, "upper_mark_eV": -0.8}, "Np 5f": {"electrons_per_atom": 3.9, "centre_eV": -0.65, "lower_mark_eV": -2.1, "upper_mark_eV": -0.1}, "S 3p": {"electrons_per_atom": 4.6, "centre_eV": -2.47, "lower_mark_eV": -4.8, "upper_mark_eV": -0.5}}, "shares_within_0.3_eV_of_the_valence_band_top_percent": {"S 3p": 39, "Np 5f": 37, "Pd 4d": 20, "Np 6d": 2, "the rest": 3}, "shares_within_0.3_eV_of_the_conduction_band_bottom_percent": {"Np 5f": 76, "S 3p": 13, "Pd 4d": 7, "Np 6d": 3, "the rest": 2}, "shares_of_the_highest_filled_state_percent": {"S 3p": 47, "Np 5f": 45, "Pd 4d": 5, "the rest": 2}, "shares_of_the_lowest_empty_state_percent": {"Np 5f": 59, "S 3p": 15, "Pd 4d": 15, "Np 6d": 5, "the rest": 5}}, "ground_state": {"method": "r²SCAN+rVV10", "program": "our DFT code", "energy_above_hull_meV_per_atom": 0, "magnetic_order": "antiferromagnetic"}, "notes_on_the_results": {"notes": ["Part of Np 6d lies far down, among the s bands, which pull its lower mark down to −12.4 eV, and can pull its centre too, which comes out at −4.04 eV, so neither is given as a value.", "The remaining notes are on the crystal's structure and ground state.", "The ground state's band edges weren't searched for again with spin–orbit coupling, so its gap with that may be too wide."]}, "run_times": {"this_property": ["Our DFT code, r²SCAN+rVV10 single point with density of states (24 atoms, 4×4×4 k-mesh, 8×8×8 k-mesh for the density of states, spin-polarised): 37 min on 16 vCPUs (Intel Xeon)."]}}